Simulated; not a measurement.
{"reaction": "IrCp(CO)2 + CH3OH → Ir(CH3O)(CO)2 + CpH", "what": "Protolysis in the gas: the CH3O of CH3OH takes the place of Cp on Ir, and that leaves with its H.", "abbreviations": {"CpH": "cyclopentadiene, C5H6", "Cp": "cyclopentadienyl, C5H5"}, "about": "One reaction of two uncharged molecules in the gas. The first is a precursor for atomic layer or chemical vapour deposition, a fragment of one or the product of its earlier exchanges, and the other a co-reactant, etchant, by-product or radical that it may meet. Such reactions run where doses overlap, and are only analogues of those on a surface. The reaction was listed by rule, so the same pair may react faster in another way, and its molecules may never have been made. Each is taken as a monomer, though some, such as BH3 and many of Al's, dimerise. Formulas show which atoms are joined, and no multiple bonds.", "method": {"program": "PySCF 2.15.1, in Gaussian basis sets with density fitting. Elements beyond Kr have scalar-relativistic core potentials, and lighter ones no relativity.", "search": "The learned potential OrbMol-v2 searched each molecule's shapes, conformers and spins. It sought the path from random guesses with the bonds half made, and by drawing the free molecules together, and followed each saddle down on both sides. Isomers of one complex are taken to interconvert freely.", "structures": "The lowest few forms of each molecule and the lowest path's saddles were relaxed in ωB97X-D3(BJ), in def2-TZVP with def2-SVP on C and H. So were that path's intermediates, and the reactants' complex and the deepest one where the potential binds them by over 34 kJ/mol, in one whole spin. That functional also gave the harmonic vibrations (by finite differences), the dipoles, the Mayer bond orders and the Hirshfeld charges, whose free atoms are spherical, spin-restricted Hartree–Fock ones.", "energies": "Single points on those structures in def2-TZVPD, with no counterpoise correction. ωB97M-V is the main method, and each molecule has the spin that is lowest in it. Open shells are unrestricted, and so is a singlet saddle, pair's complex or molecule with a partly filled d shell, where ωB97X-D3(BJ) finds that lower. Those states were tested for stability only in that functional, from which the others start. The d⁰ molecules of Cr, Ru and Os were tested too, unless a doubt says otherwise, but are taken as open shells only where all four functionals prefer that by 8 kJ/mol or more, since exact exchange favours it. Other singlet molecules are restricted and untested. r²SCAN has no exact exchange, and usually puts barriers too low. Spin–orbit coupling is left out, but for the levels of free O, OH and halogen atoms, which are from separate first-order PBE0 runs in our DFT code.", "CCSD(T)": "On restricted Hartree–Fock orbitals with a frozen core, in def2-TZVPP, plus MP2's change on going to def2-QZVPP. It isn't extrapolated to a complete basis. Transition metals' outer s and p shells, and the d shells of Ga to Br and In to I, are correlated in these valence bases with no counterpoise correction, which overbinds their saddles and complexes (by up to 26 kJ/mol, or 39%, in a few tests in MP2).", "thermal_terms": "Ideal gases at 1 bar, of rigid rotors with unscaled harmonic vibrations, each in one conformer. The entropy of modes under about 100 cm⁻¹ is damped by Grimme's formula. All the methods share these terms.", "rates": "Transition-state theory from the free reactants over each saddle, with Eckart's tunnelling. That is in series with their meeting, as hard spheres 5 Å across, and with the products' parting, by detailed balance with such a meeting (or for a single product, with its falling apart at kT/h). They're forward rates, in the limit of high pressure, with any complex in a steady state. An error of 10 kJ/mol changes one eightfold at 300 °C. The shared entropies' error can be tenfold too, and isn't in the spread."}, "known_errors": ["Against measurements on small molecules, ωB97M-V missed three of our five marks. Its reaction enthalpies are off by 7 kJ/mol on average (8%) in 27 cases with no transition metal, which passed, and by 20 (24%) in 14 with one, which missed. Its 16 rates of abstraction are off threefold on average, which passed. Its 12 other rates are off twentyfold, and their changes between like cases by 106%, which missed. The worst are its only two of transition metals: Ti(NMe2)4 with NH3 is ten million times too slow, for no known reason, and Fe(CO)4 with H2, which changes spin, 20,000 times too fast. Its 20 activation energies are off by 7 kJ/mol (42%), which missed. In that order CCSD(T), which lacks that Ti case, is off by 6%, 16%, elevenfold, eightfold and 21%. Four more cases have no calculated rate. Nearly all the rates are of silanes and germanes, and none is of Mo, W, Ru, Rh or Ir, nor of an exchange between centres, a silylation, an addition to an oxo or a transfer of O.", "In 47 random cases with a rate, most of them small, a separate search from other random starts gave one over ten times higher in 1 (2%), by 300,000 times, and over ten times lower in 2.", "DFT refines only the potential's lowest saddle for a stage, unless that fails. "], "molecules": {"IrCp(CO)2": {"spin": "singlet", "reacting_bonds": ["Ir–C 2.24 Å, order 0.39; summed over that group's 5 donor atoms, 1.81"], "charges_e": ["Ir +0.04"], "dipole_D": 3.57, "symmetry_number": 1}, "CH3OH": {"spin": "singlet", "reacting_bonds": ["H–O 0.96 Å, order 0.98"], "dipole_D": 1.78, "symmetry_number": 1}, "Ir(CH3O)(CO)2": {"spin": "singlet", "reacting_bonds": ["Ir–O 1.88 Å, order 0.92"], "charges_e": ["Ir +0.15"], "dipole_D": 1.56, "symmetry_number": 1}, "CpH": {"spin": "singlet", "reacting_bonds": ["H–C 1.11 Å, order 0.92"], "dipole_D": 0.49, "symmetry_number": 2}}, "reaction_enthalpy_at_298_K_kJ_mol": {"ωB97M-V": 166.3, "PW6B95-D3(BJ)": 159.6, "PBE0-D3(BJ)": 157.2, "r²SCAN-D4": 134.2, "CCSD(T)": 162.2, "range": "32.1 kJ/mol, 21% of their mean size", "signs": "agree"}, "of_which_zero_point_kJ_mol": -3.1, "reaction_entropy_at_298_K_J_mol_K": 21.2, "ωB97M-V_reaction_free_energy_at_1_bar_kJ_mol": {"100 °C": 158.5, "200 °C": 156.7, "300 °C": 155.0, "400 °C": 153.3}, "paths": [{"whole_spin": "singlet", "tries": 216, "path": "The lowest found. A lower one may exist.", "stages": [{"saddle_between": "the reactants' complex and the products' complex, by descents on the potential, whose saddle is like this one", "imaginary_mode_cm-1": "813i", "enthalpy_over_the_free_reactants_at_298_K_kJ_mol": {"ωB97M-V": 99.3, "PW6B95-D3(BJ)": 101.0, "PBE0-D3(BJ)": 85.2, "r²SCAN-D4": 61.5, "range": "39.5 kJ/mol, 46% of their mean size", "signs": "agree"}, "of_which_zero_point_kJ_mol": -8.1, "entropy_at_298_K_J_mol_K": -166.1, "parting": ["Ir–C 2.36 Å, order 0.35; summed over that group's 5 donor atoms, 0.69", "H–O 1.37 Å, order 0.26"], "forming": ["Ir–O 2.04 Å, order 0.50", "H–C 1.26 Å, order 0.62"], "charge_on_the_first_reactants_atoms_e": 0.06, "structure_Å": "Ir 0.00 0.00 0.00; C -1.18 0.76 -2.72; H -2.26 0.60 -2.81; C -0.54 1.57 -1.68; H -1.06 2.34 -1.11; C 0.84 1.51 -1.88; H 1.59 2.12 -1.36; C 1.11 0.60 -2.98; H 2.01 0.69 -3.59; C -0.21 0.24 -3.52; H -0.36 -0.43 -4.37; C -0.91 1.19 1.08; O -1.48 1.93 1.74; C 0.08 -1.22 1.39; O 0.13 -1.97 2.26; C 0.57 -2.55 -1.50; H 0.33 -3.12 -0.58; H -0.33 -2.50 -2.13; H 1.35 -3.12 -2.04; O 1.07 -1.26 -1.19; H 1.26 -0.44 -2.27"}], "lowest_complexes_found": [{"what": "the products' complex", "enthalpy_over_the_free_reactants_at_298_K_kJ_mol": {"ωB97M-V": 61.9, "PW6B95-D3(BJ)": 65.5, "PBE0-D3(BJ)": 58.6, "r²SCAN-D4": 35.6, "range": "29.9 kJ/mol, 54% of their mean size", "signs": "agree"}, "entropy_at_298_K_J_mol_K": -156.6, "parting": ["Ir–C 2.29 Å, order 0.39; summed over that group's 5 donor atoms, 0.83", "H–O 4.58 Å, order 0.00"], "forming": ["Ir–O 1.98 Å, order 0.66", "H–C 1.10 Å, order 0.92"], "charge_on_the_first_reactants_atoms_e": 0.21}]}], "rates": {"°C": [100, 200, 300, 400], "log10_rate_constant_cm3_per_molecule_and_s": {"ωB97M-V": [-31.7, -26.8, -24.1, -22.6], "PW6B95-D3(BJ)": [-30.8, -26.4, -24.2, -22.7], "PBE0-D3(BJ)": [-30.4, -25.8, -23.0, -21.5], "r²SCAN-D4": [-27.2, -23.2, -20.9, -19.7], "range": [4.5, 3.6, 3.3, 3.0]}, "ωB97M-V_log10_chance_per_collision": [-22.3, -17.5, -14.8, -13.3], "ωB97M-V_limited_at_300_°C_by": "a saddle", "ωB97M-V_tunnelling_factor_at_the_highest_saddle": [1.0, 1.0, 1.0, 1.0]}, "run_times": ["search over shapes, conformers and spins, with the learned potential OrbMol-v2, 4 runs (6 to 15 atoms): 12 to 77 s each on 4 vCPUs (AMD EPYC, Intel Xeon).", "ωB97X-D3(BJ) relaxations and vibrations, and single points in four functionals, in PySCF, 2 runs (10 to 15 atoms): 607 to 1,219 s each on 8 vCPUs (AMD EPYC, Intel Xeon).", "ωB97X-D3(BJ) relaxations and vibrations, and single points in four functionals, in PySCF, 2 runs (6 to 11 atoms): 31 to 154 s each on 4 vCPUs (AMD EPYC).", "search for a reaction's path, with the learned potential OrbMol-v2, 3 runs (21 atoms): 407 to 721 s each on 16 vCPUs (AMD EPYC, Intel Xeon).", "ωB97X-D3(BJ) saddle search and vibrations, and single points in four functionals, in PySCF (21 atoms): 2,165 s on 8 vCPUs (AMD EPYC).", "ωB97X-D3(BJ) relaxation of a complex, its vibrations, and single points in four functionals, in PySCF (21 atoms): 3,129 s on 8 vCPUs (AMD EPYC).", "CCSD(T) in a triple-zeta basis, and MP2 in that and a quadruple-zeta one, in PySCF (15 atoms): 4,199 s on 32 vCPUs (AMD EPYC).", "CCSD(T) in a triple-zeta basis, and MP2 in that and a quadruple-zeta one, in PySCF (6 atoms): 21 s on 4 vCPUs (AMD EPYC).", "CCSD(T) in a triple-zeta basis, and MP2 in that and a quadruple-zeta one, in PySCF (10 atoms): 891 s on 16 vCPUs (Intel Xeon).", "CCSD(T) in a triple-zeta basis, and MP2 in that and a quadruple-zeta one, in PySCF (11 atoms): 295 s on 8 vCPUs (AMD EPYC)."]}